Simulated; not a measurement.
{"series": "Reactions of Sc(N(CH3)2)3 in the gas: exchange at Sc–N(CH3)2", "what_changes": "the other molecule", "about": "These values are gathered from the members' own records, and the series may have further members that aren't given here. A pair of members is compared in the methods that have both. The methods disagree on it if two put it in opposite orders, each by more than any stated margin, and it's otherwise too close to tell if one is within that margin. Signs are counted likewise. A percentage is null where the mean size is within the margin. Agreement between methods doesn't show that they're right.", "quantities": [{"quantity": "the reaction's enthalpy at 298 K, in kJ/mol", "methods_and_checks": ["Single points in def2-TZVPD in PySCF, on ωB97X-D3(BJ) structures (or in a few cases ωB97X-V's) that the learned potential OrbMol-v2 proposed, with harmonic thermal terms. Each is one reaction of free molecules in the gas, which was listed by rule, and the pair may react faster in another way. Against measurements on small molecules, ωB97M-V missed three of our five marks. Its reaction enthalpies are off by 7 kJ/mol on average (8%) in 27 cases with no transition metal, which passed, and by 20 (24%) in 14 with one, which missed. Its 16 rates of abstraction are off threefold on average, which passed. Its 12 other rates are off twentyfold, and their changes between like cases by 106%, which missed. The worst are its only two of transition metals: Ti(NMe2)4 with NH3 is ten million times too slow, for no known reason, and Fe(CO)4 with H2, which changes spin, 20,000 times too fast. Its 20 activation energies are off by 7 kJ/mol (42%), which missed. In that order CCSD(T), which lacks that Ti case, is off by 6%, 16%, elevenfold, eightfold and 21%. Four more cases have no calculated rate. Nearly all the rates are of silanes and germanes, and none is of Mo, W, Ru, Rh or Ir, nor of an exchange between centres, a silylation, an addition to an oxo or a transfer of O."], "members": [{"member": "Sc(N(CH3)2)3 + Al(CH3)3 → Sc(N(CH3)2)2(CH3) + Al(N(CH3)2)(CH3)2", "note": "Its own record has doubts.", "ωB97M-V": 13.2, "PW6B95-D3(BJ)": 15.8, "PBE0-D3(BJ)": 17.4, "r²SCAN-D4": 16.6}, {"member": "Sc(N(CH3)2)3 + AlCl3 → Sc(N(CH3)2)2Cl + Al(N(CH3)2)Cl2", "note": "Its own record has doubts.", "ωB97M-V": -78.5, "PW6B95-D3(BJ)": -78.7, "PBE0-D3(BJ)": -77.6, "r²SCAN-D4": -77.7}, {"member": "Sc(N(CH3)2)3 + AlH3 → ScH(N(CH3)2)2 + AlH2(N(CH3)2)", "note": "Its own record has doubts.", "ωB97M-V": -3.1, "PW6B95-D3(BJ)": 0.6, "PBE0-D3(BJ)": 1.5, "r²SCAN-D4": 0.3}, {"member": "Sc(N(CH3)2)3 + BH3 → ScH(N(CH3)2)2 + BH2N(CH3)2", "note": "Its own record has doubts.", "ωB97M-V": -72.5, "PW6B95-D3(BJ)": -71.8, "PBE0-D3(BJ)": -71.4, "r²SCAN-D4": -67.7}, {"member": "Sc(N(CH3)2)3 + CH3OH → Sc(N(CH3)2)2(CH3O) + HN(CH3)2", "ωB97M-V": -81.7, "PW6B95-D3(BJ)": -81.8, "PBE0-D3(BJ)": -78.1, "r²SCAN-D4": -80.9}, {"member": "Sc(N(CH3)2)3 + HBr → Sc(N(CH3)2)2Br + HN(CH3)2", "note": "Its own record has doubts.", "ωB97M-V": -132.3, "PW6B95-D3(BJ)": -134.2, "PBE0-D3(BJ)": -134.4, "r²SCAN-D4": -133.0}, {"member": "Sc(N(CH3)2)3 + HCOOH → Sc(N(CH3)2)2(HCOO) + HN(CH3)2", "ωB97M-V": -163.0, "PW6B95-D3(BJ)": -161.8, "PBE0-D3(BJ)": -156.7, "r²SCAN-D4": -163.0}, {"member": "Sc(N(CH3)2)3 + HCl → Sc(N(CH3)2)2Cl + HN(CH3)2", "note": "Its own record has doubts.", "ωB97M-V": -128.8, "PW6B95-D3(BJ)": -130.4, "PBE0-D3(BJ)": -129.5, "r²SCAN-D4": -129.9}, {"member": "Sc(N(CH3)2)3 + HI → Sc(N(CH3)2)2I + HN(CH3)2", "note": "Its own record has doubts.", "ωB97M-V": -122.0, "PW6B95-D3(BJ)": -125.0, "PBE0-D3(BJ)": -126.6, "r²SCAN-D4": -123.1}, {"member": "Sc(N(CH3)2)3 + N2H4 → Sc(N(CH3)2)2(NH2NH) + HN(CH3)2", "note": "Its own record has doubts.", "ωB97M-V": -52.2, "PW6B95-D3(BJ)": -50.6, "PBE0-D3(BJ)": -48.2, "r²SCAN-D4": -50.6}, {"member": "Sc(N(CH3)2)3 + Si2H6 → ScH(N(CH3)2)2 + CH3N(CH3)SiH2SiH3", "note": "Its own record has doubts.", "ωB97M-V": 54.2, "PW6B95-D3(BJ)": 60.4, "PBE0-D3(BJ)": 60.2, "r²SCAN-D4": 64.9}, {"member": "Sc(N(CH3)2)3 + SiH2Cl2 → Sc(N(CH3)2)2Cl + SiH2ClN(CH3)2", "ωB97M-V": -109.1, "PW6B95-D3(BJ)": -107.9, "PBE0-D3(BJ)": -107.4, "r²SCAN-D4": -107.2}, {"member": "Sc(N(CH3)2)3 + Zn(C2H5)2 → Sc(N(CH3)2)2(C2H5) + Zn(N(CH3)2)(C2H5)", "ωB97M-V": 75.5, "PW6B95-D3(BJ)": 75.7, "PBE0-D3(BJ)": 76.0, "r²SCAN-D4": 71.2}], "agreement": {"margin": 4.0, "all methods": {"on_each_member's_sign": {"agree": 12, "disagree": 0, "too_close_to_tell": 1}, "on_each_pair's_order": {"agree": 75, "disagree": 0, "too_close_to_tell": 3}}, "PW6B95-D3(BJ) against ωB97M-V": {"on_each_member's_sign": {"agree": 12, "disagree": 0, "too_close_to_tell": 1}, "on_each_pair's_order": {"agree": 76, "disagree": 0, "too_close_to_tell": 2}, "mean_difference": 0.815, "mean_absolute_difference_as_percent_of_the_mean_size": 2.2, "mean_absolute_difference_in_changes_between_members_as_percent_of_their_mean_size": 3.2}, "PBE0-D3(BJ) against ωB97M-V": {"on_each_member's_sign": {"agree": 12, "disagree": 0, "too_close_to_tell": 1}, "on_each_pair's_order": {"agree": 75, "disagree": 0, "too_close_to_tell": 3}, "mean_difference": 1.96, "mean_absolute_difference_as_percent_of_the_mean_size": 3.7, "mean_absolute_difference_in_changes_between_members_as_percent_of_their_mean_size": 4.3}, "r²SCAN-D4 against ωB97M-V": {"on_each_member's_sign": {"agree": 12, "disagree": 0, "too_close_to_tell": 1}, "on_each_pair's_order": {"agree": 76, "disagree": 0, "too_close_to_tell": 2}, "mean_difference": 1.55, "mean_absolute_difference_as_percent_of_the_mean_size": 3.2, "mean_absolute_difference_in_changes_between_members_as_percent_of_their_mean_size": 4.5}}}, {"quantity": "the enthalpy of the fastest path's highest saddle over the free reactants at 298 K, in kJ/mol", "methods_and_checks": ["Single points in def2-TZVPD in PySCF, on ωB97X-D3(BJ) structures (or in a few cases ωB97X-V's) that the learned potential OrbMol-v2 proposed, with harmonic thermal terms. Each is one reaction of free molecules in the gas, which was listed by rule, and the pair may react faster in another way. Against measurements on small molecules, ωB97M-V missed three of our five marks. Its reaction enthalpies are off by 7 kJ/mol on average (8%) in 27 cases with no transition metal, which passed, and by 20 (24%) in 14 with one, which missed. Its 16 rates of abstraction are off threefold on average, which passed. Its 12 other rates are off twentyfold, and their changes between like cases by 106%, which missed. The worst are its only two of transition metals: Ti(NMe2)4 with NH3 is ten million times too slow, for no known reason, and Fe(CO)4 with H2, which changes spin, 20,000 times too fast. Its 20 activation energies are off by 7 kJ/mol (42%), which missed. In that order CCSD(T), which lacks that Ti case, is off by 6%, 16%, elevenfold, eightfold and 21%. Four more cases have no calculated rate. Nearly all the rates are of silanes and germanes, and none is of Mo, W, Ru, Rh or Ir, nor of an exchange between centres, a silylation, an addition to an oxo or a transfer of O."], "members": [{"member": "Sc(N(CH3)2)3 + N2H4 → Sc(N(CH3)2)2(NH2NH) + HN(CH3)2", "note": "Its own record has doubts.", "ωB97M-V": -75.2, "PW6B95-D3(BJ)": -70.1, "PBE0-D3(BJ)": -80.0, "r²SCAN-D4": -87.1}, {"member": "Sc(N(CH3)2)3 + Si2H6 → Sc(N(CH3)2)2(SiH3) + SiH3N(CH3)2", "note": "Its own record has doubts.", "ωB97M-V": -13.1, "PW6B95-D3(BJ)": -21.0, "PBE0-D3(BJ)": -21.8, "r²SCAN-D4": -18.4}, {"member": "Sc(N(CH3)2)3 + Si2H6 → ScH(N(CH3)2)2 + CH3N(CH3)SiH2SiH3", "note": "Its own record has doubts.", "ωB97M-V": -20.7, "PW6B95-D3(BJ)": -25.6, "PBE0-D3(BJ)": -27.0, "r²SCAN-D4": -24.3}, {"member": "Sc(N(CH3)2)3 + SiH4 → Sc(N(CH3)2)2(SiH3) + HN(CH3)2", "note": "Its own record has doubts.", "ωB97M-V": 51.1, "PW6B95-D3(BJ)": 41.6, "PBE0-D3(BJ)": 26.1, "r²SCAN-D4": 24.1}], "agreement": {"margin": 4.0, "all methods": {"on_each_member's_sign": {"agree": 4, "disagree": 0}, "on_each_pair's_order": {"agree": 6, "disagree": 0}}, "PW6B95-D3(BJ) against ωB97M-V": {"on_each_member's_sign": {"agree": 4, "disagree": 0}, "on_each_pair's_order": {"agree": 6, "disagree": 0}, "mean_difference": -4.3, "mean_absolute_difference_as_percent_of_the_mean_size": 17.1, "mean_absolute_difference_in_changes_between_members_as_percent_of_their_mean_size": 12.1}, "PBE0-D3(BJ) against ωB97M-V": {"on_each_member's_sign": {"agree": 4, "disagree": 0}, "on_each_pair's_order": {"agree": 6, "disagree": 0}, "mean_difference": -11.2, "mean_absolute_difference_as_percent_of_the_mean_size": 28.0, "mean_absolute_difference_in_changes_between_members_as_percent_of_their_mean_size": 16.3}, "r²SCAN-D4 against ωB97M-V": {"on_each_member's_sign": {"agree": 4, "disagree": 0}, "on_each_pair's_order": {"agree": 6, "disagree": 0}, "mean_difference": -11.9, "mean_absolute_difference_as_percent_of_the_mean_size": 29.9, "mean_absolute_difference_in_changes_between_members_as_percent_of_their_mean_size": 19.9}}}]}